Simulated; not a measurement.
{"formula": "RaBi2Nb2O9", "space_group": "Fmm2", "property": "orbital make-up of the electronic states", "method": {"name": "r²SCAN, with Löwdin's projections of the states", "program": "our DFT code", "known_error": "In our tests on 61 crystals, our DFT code and VASP agreed within 0.05 eV on a centre and 1 point on a share nine times in ten, but another choice of orbitals often changes a share by 10 to 60% of itself, and typically moves a centre by 0.1 eV, or by 0.3 for an early metal's d and 0.7 for a metal's p."}, "notes": ["Our DFT code projects the states on free atoms' orbitals, made orthogonal by Löwdin's method, and our own script averages over energy, so counts and shares are approximate.", "A shell's centre is the mean energy of the middle 80% of its filled states, over all its element's atoms, and its marks are the means around their 10% and 90% points. Its count includes its share of the bonds, so a formally empty shell has one too.", "What a shell has below the lowest energy that is counted, as in the 2s bands of N, O and F, is left out, so its count can be short.", "Energies are from the valence-band top, and states are counted down to −12 eV, or −17 for Bi 6s. A shell may have gaps between its marks, so its centre is a mean and needn't be a level. Weight in a distant band can pull a mark far out, and the centre too.", "The shares of the highest filled and the lowest empty state are means over any states that are degenerate with them. Those within 0.3 eV can differ, since a flatter band nearby can outweigh that state.", "The rest of the states lies in shells that aren't named, such as most elements' outer s, or in no orbital, as between the atoms. Most metals' empty p shells aren't projected on, so their neighbours' counts and shares take in part of that weight.", "The empty d shell of Ra is projected on for the shares, and not for the counts.", "The d shell of Ra is wide enough to take in part of the neighbours' states, so its weight in the filled states can be too high.", "These states are calculated without spin–orbit coupling, which would split Bi 6p.", "The remaining notes are on the crystal's structure and ground state.", "Nearly all the compounds of Ra from which the hull is built are copies of like elements' compounds, so a missing competing phase is likelier than usual.", "With spin–orbit coupling a gap in r²SCAN is usually too narrow, so it needn't be nearer the real one than the gap without."], "values": {"filled_shells": {"Bi 6s": {"electrons_per_atom": 1.7, "centre_eV": -7.9, "lower_mark_eV": -9.7, "upper_mark_eV": -1.0}, "Bi 6p": {"electrons_per_atom": 1.3, "centre_eV": -3.12, "lower_mark_eV": -4.6, "upper_mark_eV": -1.0}, "Nb 4d": {"electrons_per_atom": 2.6, "centre_eV": -3.49, "lower_mark_eV": -5.3, "upper_mark_eV": -1.9}, "O 2p": {"electrons_per_atom": 5.0, "centre_eV": -2.16, "lower_mark_eV": -4.6, "upper_mark_eV": -0.5}}, "shares_within_0.3_eV_of_the_valence_band_top_percent": {"O 2p": 90, "Bi 6s": 4, "Bi 6p": 2, "Nb 4d": 1, "the rest": 3}, "shares_within_0.3_eV_of_the_conduction_band_bottom_percent": {"Nb 4d": 83, "O 2p": 14, "Ra 6d": 1, "the rest": 2}, "shares_of_the_highest_filled_state_percent": {"O 2p": 95, "Nb 4d": 1, "the rest": 5}, "shares_of_the_lowest_empty_state_percent": {"Nb 4d": 82, "O 2p": 14, "Ra 6d": 2, "the rest": 1}}, "structure": {"cell": {"a": 5.685, "b": 25.113, "c": 5.74}, "sites": [["Ra", "4a", 0, 0, 0], ["Bi", "8c", 0, 0.2013, 0.1162], ["Nb", "8c", 0, 0.0871, 0.5162], ["O", "4a", 0, 0, 0.4869], ["O", "8b", 0.25, 0.25, 0.2988], ["O", "8c", 0, 0.1606, 0.4702], ["O", "16e", 0.2487, 0.0814, 0.7349]], "relaxed_in": "r²SCAN", "starting_structure": "a guess, made by putting other elements into another crystal's structure, with its cell estimated from like compounds, by learned potentials and a fit to DFT's volumes"}, "ground_state": {"method": "r²SCAN", "program": "our DFT code", "energy_above_hull_meV_per_atom": 20, "magnetic_order": "none"}, "notes_on_the_results": {"notes": ["The remaining notes are on the crystal's structure and ground state.", "The crystal's relaxation began in space group Cmc2_1 with 28 atoms in the primitive cell, and ended within 0.03 Å of the higher symmetry of space group Fmm2.", "Without spin–orbit coupling, a wide gap in r²SCAN of an oxide of Bi is typically within about 10% of the measured edge of absorption."]}, "run_times": {"this_property": ["Our DFT code, r²SCAN single point with density of states, 2 runs (14 atoms, 7×7×7 k-mesh, 14×14×14 k-mesh for the density of states): 53 to 98 s each on 16 vCPUs.", "Of these, the runs added for the analysis of the shells (methods run: r²SCAN) used 14 vCPU-minutes.", "Of these, the runs added for the analysis of the band edges (methods run: r²SCAN) used 26 vCPU-minutes.", "A calculation may also rest on runs that weren't added for it."]}}